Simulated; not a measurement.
{"formula": "FrAgPaSe3", "space_group": "Cmcm", "property": "Bader charges", "method": {"name": "r²SCAN+rVV10, with Bader's analysis of the density", "program": "our DFT code", "known_error": "In our tests on over 100 crystals, our DFT code's and VASP's mean charges of an element differed by 0.01 e in the median, and by about 0.3 e at most, in perchlorates, where our DFT code's match a calculation with all the electrons."}, "notes": ["Sites are numbered by element in the order of the structure's list, and are given only where an element's atoms differ by 0.05 e or more.", "A Bader charge is not an oxidation state: in a salt it's usually smaller, and in an alloy it also counts how the atoms share the space.", "Our own script averages the atoms' charges, and gives any maximum of the density on a bond between two like atoms of a non-metal or metalloid to those atoms.", "The values leave out spin–orbit coupling.", "The remaining notes are on the crystal's structure and ground state.", "Nearly all the compounds of Fr from which the hull is built are copies of like elements' compounds, so a missing competing phase is likelier than usual.", "Few compounds of Pa have been made, so a missing competing phase is likelier than usual.", "A partly filled 5f shell has several states in r²SCAN, and a calculation can end in one that is up to 0.1 eV per atom above the lowest, with another gap and another ranking of the magnetic orders.", "r²SCAN puts the filled 5f levels of protactinium too high and the empty ones too low, so the real gap may be much wider than r²SCAN's.", "With spin–orbit coupling a gap in r²SCAN+rVV10 is usually too narrow, so it needn't be nearer the real one than the gap without.", "r²SCAN+rVV10 can choose the wrong magnetic order, or give one to a crystal that really has none."], "caution": "The crystal's structure or ground state is in some doubt; see the notes after the results.", "values": {"mean_charges_e": {"Fr": 0.81, "Ag": 0.17, "Pa": 2.09, "Se": -1.02}, "charges_of_unlike_sites_e": {"Se1": -0.98, "Se2": -1.05}, "mean_basin_volumes_Å3": {"Fr": 41.4, "Ag": 20.9, "Pa": 21.3, "Se": 34.6}}, "structure": {"cell": {"a": 4.285, "b": 15.914, "c": 10.982}, "sites": [["Fr", "4c", 0, 0.2553, 0.25], ["Ag", "4c", 0, 0.5416, 0.25], ["Pa", "4a", 0, 0, 0], ["Se", "4c", 0, 0.9422, 0.25], ["Se", "8f", 0, 0.3806, 0.5405]], "relaxed_in": "r²SCAN+rVV10", "starting_structure": "a guess, made by putting other elements into another crystal's structure, with its cell estimated from like compounds, by learned potentials and a fit to DFT's volumes"}, "ground_state": {"method": "r²SCAN+rVV10", "program": "our DFT code", "energy_above_hull_meV_per_atom": 5, "magnetic_order": "antiferromagnetic"}, "notes_on_the_results": {"notes": ["The remaining notes are on the crystal's structure and ground state.", "The ground state's moments on protactinium are the spins alone, without the orbital moments that spin–orbit coupling brings. The real moments on protactinium, and their order, may be quite different, or they may vanish.", "The ground state's band edges weren't searched for again with spin–orbit coupling, so its gap with that may be too wide."]}, "run_times": {"this_property": ["Our DFT code, r²SCAN+rVV10 single point with Bader charges (24 atoms, 60 k-points, spin-polarised): 1.8 min on 16 vCPUs (AMD EPYC)."]}}